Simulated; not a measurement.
{"subject": "a clean grain boundary", "material": "MoP (WC type)", "boundary": "(30-31) twin boundary", "method": "Plane-wave PAW DFT in our DFT code, at 0 K, without vibrations or spin–orbit coupling. The cell is a periodic bicrystal of 56 atoms, with two equivalent boundaries about 13 Å apart. r²SCAN relaxed its atoms (to 0.01 eV/Å, from a shaken start in place of the program's test for saddles) and its third vector, with the other two held at r²SCAN's bulk lattice. The boundary's energy is the bicrystal's excess over the perfect crystal, on the same k-points in the plane. The work of separation is the energy to part one boundary into two faces in the same repeat, so it has no plastic work and no larger reconstruction. The faces are as the cut leaves them, and may keep part of the boundary. r²SCAN relaxed the faces on a coarser mesh, and their energy is on the bicrystal's. The values in PBEsol and RPBE are single points on r²SCAN's structures, scaled evenly to each method's own bulk volume. The bicrystal's mesh has 112 k-points, a Gaussian smearing of 0.15 eV is extrapolated to none, and the smooth cutoff's middle is 450 eV in r²SCAN, 450 eV in PBEsol and 450 eV in RPBE. The search for lower electronic states was on for these energies.", "search": "Potentials only proposed the structures. 5,116 trials, many with annealing, varied the grains' slide and the boundary's number of atoms, in repeats of up to 2 coincidence cells, at the crystal's own composition. Most ran on the learned potential NEP89, and the learned potential PET-MAD ranked the best. The first two searches, which were independent, did not end on the same energy. r²SCAN relaxed 4 candidates, and this is the lowest that ended soundly, or the simplest within 0.003 J/m² plus 0.7% of it. The cut is the weakest that the potential found among 32 flat and wavy ones, with the two weakest compared in r²SCAN.", "lab_check": "Our energies of conducting compounds' boundaries have no lab check, as we found no usable measurement.", "our_tests": "These are of samples from all our crystals. Of 62 boundaries searched again, about three times as long and from other seeds, 4 fell by 3 to 5% in energy and no other by over 1%. In 30, grains 1.7 times as thick changed the energy by 1.3% on average (at most 6.5%), and the excess volume by 0.03 Å (10% of its mean). Relaxing 13 again, with no symmetry and the program's own tolerances and test for saddles, left 12 within 0.5%, while one grain of the other transformed. On six, VASP's r²SCAN was within 3% of our DFT code's in the work of separation, and in the energy within 4%, or 0.003 J/m² for a twin of 0.02.", "doubts": ["Its work of separation is an upper bound, as a larger repeat or a further search may find a weaker cut."], "geometry": {"relation": "The upper grain is the lower one turned by 180° about the boundary's normal.", "disorientation_deg": 32, "lower_grain's_directions": {"x": "[1-210]", "y": "[10-1-6]"}, "r²SCAN_lattice_constants_A": [3.235, 3.235, 3.181], "in_series": ["twins by 180° on planes through [1-210], at 148° (twice the plane's angle to (0001))", "twins by 180° about the boundary's normal"]}, "boundary_energy_J_m2": {"r²SCAN": 1.499, "PBEsol": 1.492, "RPBE": 1.325}, "r²SCAN_plain_faces": {"about": "r²SCAN relaxed the perfect crystal's slab, 14 Å thick or more and in its smallest repeat, at the flat cut on this plane that the potential found weakest. Where the grains' planes differ, it's the mean of their two slabs. The work to those faces is the work of that cleaving less the boundary's energy.", "work_of_cleaving_the_perfect_crystal_J_m2": 4.56, "work_of_separation_to_those_faces_J_m2": 3.06}, "r²SCAN_form": {"about": "A bond joins unlike atoms within 3.07 Å, so any between like atoms go uncounted. An atom is disturbed if its nearest shells, of twelve or more atoms, lie, as a root mean square, over a tenth of the shortest bond from their places in either grain. A hole's radius is the distance from its middle to the nearest nucleus. Counts are for one boundary.", "excess_volume_A3_per_A2": 0.3, "repeat_in_coincidence_cells": 1, "repeat's_area_A2": 32.2, "the_boundary's_plane_is": "no mirror or glide plane", "disturbed_atoms_per_nm2": 49.7, "net_bonds_missing_per_nm2": 9.3, "bonds_cut_in_separation_per_nm2": 15.5, "shortest_distances_A": {"bicrystal": {"Mo–Mo": 2.95, "Mo–P": 2.38, "P–P": 2.12}, "bulk": {"Mo–Mo": 3.18, "Mo–P": 2.45, "P–P": 3.18}}, "roomiest_hole's_radius_A": {"bicrystal": 2.32, "bulk": 2.03}}, "r²SCAN_sites": {"about": "The 12 most disturbed of the boundary's unlike sites, and then the bulk's.", "columns": ["element", "height_over_the_boundary_A", "in_each_repeat", "bonds", "shortest_bond_A", "mean_bond_A", "voronoi_volume_A3", "bader_charge_e"], "rows": [["P", 0.71, 1, 6, 2.46, 2.52, 16.0, -0.83], ["P", -0.19, 1, 4, 2.42, 2.46, 15.5, -0.54], ["Mo", -0.53, 1, 6, 2.5, 2.57, 15.3, 0.81], ["Mo", 0.72, 1, 5, 2.42, 2.46, 16.4, 0.8], ["Mo", -1.65, 1, 5, 2.38, 2.42, 14.6, 0.71], ["P", -1.09, 1, 6, 2.42, 2.44, 14.8, -0.9], ["Mo", 1.52, 1, 6, 2.42, 2.46, 14.9, 0.83], ["P", -2.02, 1, 4, 2.45, 2.47, 15.6, -0.52], ["Mo", 2.36, 1, 6, 2.45, 2.47, 14.5, 0.83], ["P", -2.6, 1, 7, 2.38, 2.54, 14.4, -0.92], ["P", 1.84, 1, 6, 2.41, 2.48, 15.3, -0.91], ["Mo", -3.33, 1, 6, 2.42, 2.46, 14.4, 0.81], ["Mo", "bulk", null, 6, 2.45, 2.45, 14.4, 0.81], ["P", "bulk", null, 6, 2.45, 2.45, 14.4, -0.81]]}, "r²SCAN_other_forms": [{"repeat_in_coincidence_cells": 1, "boundary_energy_J_m2": 1.516, "excess_volume_A3_per_A2": 0.18}, {"repeat_in_coincidence_cells": 1, "boundary_energy_J_m2": 1.553, "excess_volume_A3_per_A2": 0.29}], "r²SCAN_structure": {"about": "The relaxed bicrystal, in Cartesian Å. One boundary lies at z = 12.85, and the other at about 0.", "cell": [[3.235, 0.0, 0.0], [-1.618, 9.947, 0.0], [0.0, 0.0, 25.7]], "atoms": ["P 0.81 5.15 0.71", "Mo 0.81 2.62 0.72", "Mo -0.81 9.19 1.52", "P 2.43 1.14 1.84", "Mo -0.81 6.11 2.36", "P 0.81 7.90 2.84", "Mo 2.43 3.06 3.28", "P 0.81 4.85 3.70", "Mo 2.43 0.04 4.15", "P 0.81 1.83 4.60", "Mo 0.81 6.91 5.07", "P -0.81 8.72 5.48", "Mo 0.81 3.86 5.97", "P -0.81 5.63 6.41", "Mo 0.81 0.82 6.85", "P 2.43 2.62 7.33", "Mo -0.81 7.71 7.71", "P 0.81 9.50 8.16", "Mo 2.43 4.65 8.67", "P 0.81 6.42 9.00", "Mo 2.43 1.61 9.52", "P 0.81 3.29 10.25", "Mo 0.81 8.42 10.37", "P 0.81 0.26 10.83", "Mo 0.81 5.47 11.20", "P -0.81 7.21 11.76", "Mo 2.43 3.21 12.32", "P 0.81 1.33 12.66", "P 0.81 4.79 13.56", "Mo 0.81 7.33 13.57", "Mo 2.43 0.75 14.37", "P -0.81 8.81 14.69", "Mo 2.43 3.84 15.21", "P 0.81 2.04 15.69", "Mo -0.81 6.89 16.13", "P 0.81 5.10 16.55", "Mo -0.81 9.91 17.00", "P 0.81 8.12 17.45", "Mo 0.81 3.04 17.92", "P 2.43 1.23 18.33", "Mo 0.81 6.08 18.82", "P 2.43 4.32 19.26", "Mo 0.81 9.12 19.70", "P -0.81 7.32 20.18", "Mo 2.43 2.23 20.56", "P 0.81 0.44 21.01", "Mo -0.81 5.29 21.51", "P 0.81 3.52 21.85", "Mo -0.81 8.34 22.37", "P 0.81 6.66 23.10", "Mo 0.81 1.53 23.22", "P 0.81 9.69 23.68", "Mo 0.81 4.48 24.05", "P 2.43 2.74 24.61", "Mo -0.81 6.73 25.17", "P 0.81 8.62 25.51"]}, "notes_on_the_results": {"doubts": ["In r²SCAN and RPBE the cleaved cell is spin-polarised."]}, "run_times": ["search for the boundary's low forms, on the learned potential NEP89 (in LAMMPS) and the learned potential PET-MAD, 4 runs: 258 to 1,082 s each on 16 vCPUs (AMD EPYC, Intel Xeon).", "r²SCAN relaxation of the bulk, in our DFT code (2 atoms): 25 s on 16 vCPUs (AMD EPYC).", "r²SCAN relaxation of one form of the boundary, with single points of it and of the perfect crystal, in our DFT code, 4 runs (52 to 56 atoms): 153 to 456 s each on 16 vCPUs (AMD EPYC, Intel Xeon).", "r²SCAN single points of the bicrystal and the perfect crystal, in our DFT code, 3 runs (52 to 56 atoms): 483 to 612 s each on 16 vCPUs (AMD EPYC, Intel Xeon).", "search for the weakest cut, on the learned potential PET-MAD (56 atoms): 47 s on 16 vCPUs (AMD EPYC).", "r²SCAN relaxation and single point of the cleaved cell, in our DFT code, 3 runs (32 to 56 atoms): 746 to 4,532 s each on 16 vCPUs (AMD EPYC, Intel Xeon).", "PBEsol relaxation of the bulk, in our DFT code (2 atoms): 21 s on 16 vCPUs (AMD EPYC).", "PBEsol single points of the bicrystal and the perfect crystal, in our DFT code (56 atoms): 214 s on 16 vCPUs (AMD EPYC).", "PBEsol single point of the cleaved cell, in our DFT code (56 atoms): 157 s on 16 vCPUs (AMD EPYC 9R45).", "RPBE relaxation of the bulk, in our DFT code (2 atoms): 25 s on 16 vCPUs (AMD EPYC).", "RPBE single points of the bicrystal and the perfect crystal, in our DFT code (56 atoms): 343 s on 16 vCPUs (Intel Xeon).", "RPBE single point of the cleaved cell, in our DFT code (56 atoms): 1,332 s on 16 vCPUs (Intel Xeon).", "search for the perfect crystal's weakest flat cut, on the learned potential PET-MAD (32 atoms): 32 s on 8 vCPUs (AMD EPYC)."]}